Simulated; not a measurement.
{"subject": "Diffusion of Al along the Σ5 (210)[001] symmetric tilt boundary of Cu (fcc)", "series": ["Solutes and the host's own atoms diffusing along the Σ5 (210)[001] symmetric tilt boundary of Cu (fcc), in which the moving element changes", "Diffusion of Al along grain boundaries of Cu (fcc), in which the boundary changes", "Diffusion of Al along the Σ5 (210)[001] symmetric tilt boundary of metals, in which the host changes"], "method": "Plane-wave PAW r²SCAN, at a cutoff of 450 eV, with no spin–orbit coupling, zero-point energy, tunnelling or entropy. The periodic cell has 180 sites and one defect, 8.8 Å from its images. Its size is fixed, as are the atoms at its second boundary, 12.3 Å away. The perfect crystal's cell has 108 sites, and meshes that are about as dense. A learned potential proposed the defect's forms and the hops between them, some of several atoms at once, within about 4.5 Å of the boundary. An optimiser of ours then relaxed on r²SCAN's forces the forms that might be lowest, and the forms and saddles of the lowest routes, aiming at 0.03 eV/Å, on 4 k-points and with a Gaussian smearing of 0.25 eV. Those runs had no spin. It passed by those of the host's hops that the potential, corrected by the case's DFT results, put about 0.3 eV or more under their route's top. Each relaxed hop was traced from end to end, in steps that move no atom by more than about 1 Å, so a short one may have no points but its ends and its top. No frequencies were calculated. Each energy is a single point on 27 k-points, with a search for lower electronic states, extrapolated from a smearing of 0.15 eV. There the program solves a few k-points and interpolates to the rest, and the search's trials take a coarser mesh. The other methods are such single points on r²SCAN's deciding structures, on 27 k-points, scaled to their own volume of Cu: PBEsol (360 eV, lengths × 0.9964) and RPBE (360 eV, lengths × 1.0269). Lengths, charges and moments are r²SCAN's. A route is a chain of hops that carries Al on without end, at least partly along the named direction, and its migration barrier is its highest point over that defect's lowest form. A guest and its vacancy or extra atom travel together, within about half the cell's width, so routes on which they part are left out. Each activation energy counts from the lowest state in its own cell, so where the boundary binds the mover it can have a higher one than the crystal and still carry more. An activation energy adds the cost of forming that defect from the lowest state of Al in the same cell, with the host's atoms taken from or given to the perfect crystal.", "known_errors": "In random cases without a gap, a second search, twice as hard and on another potential, changed the easiest direction's value by 0.03 eV on average (2% of the mean value), and by over 0.1 eV in 4 of 32, and the other direction's by 0.02 eV on average (1% of the mean value), and by over 0.1 eV in 3 of 32. In tests, mostly of metals' grain boundaries, a new search in a cell of about twice the area changed the easiest direction's value by 0.15 eV on average (8% of the mean value), and by over 0.1 eV in 7 of 12, and the other direction's by 0.13 eV on average (6% of the mean value), and by over 0.1 eV in 3 of 11. One ordered boundary or interface at 0 K isn't a real one, which is more disordered and has many routes.", "lab_check": "This sort missed its lab check, of activation energies in metals. Differences between guests in one metal were off by 0.41 eV, or 148% of their measured size. Differences between metals' self-diffusion were off by 0.50 eV, or 54% of their measured size. Most guests' measurements are of the triple product, which includes segregation, and were compared with the route's top over the guest in the perfect crystal. The median of three of our higher-energy boundaries stood for a polycrystal. Each was taken in its easiest direction, though a real polycrystal needs the harder ones too.", "clean_boundary": {"method": "r²SCAN", "crystal": "fcc", "sigma": 5, "disorientation_deg": 36.87, "energy_J_m2": 0.999, "excess_volume_A": 0.35, "work_of_separation_J_m2": 2.86, "roomiest_hole_radius_A": 2.02, "roomiest_hole_radius_in_the_bulk_A": 1.79, "repeat_in_coincidence_cells": 1, "found_by": "A search of 1,082 trials on interatomic potentials, ranked by the learned PET-MAD, varied the grains' slide, the boundary's number of atoms and its repeat, at the crystal's composition. r²SCAN relaxed the lowest candidates, and this is the lowest of those that ended soundly, or the simplest that ties with it."}, "in_the_perfect_crystal": [{"defect": "Al on a site", "searched": {"PET-MAD": {"starts": 5, "forms": 1}, "r²SCAN": {"forms": 1}}, "forms": [{"form": "A", "Al": {"neighbours_A": {"Cu": [2.54, 2.54, 2.54, 2.54, 2.54, 2.54, 2.54, 2.55, 2.55, 2.55, 2.55, 2.55]}, "next_atom_beyond_those_A": 3.58, "Voronoi_volume_A3": 11.7, "from_the_nearest_Cu_site_A": 0.0, "Bader_charge_e": 1.75}, "over_the_lowest_form_eV": {"r²SCAN": 0.0}}], "lowest_form_over_the_lowest_state_of_Al_here_eV": {"r²SCAN": 0.0, "PBEsol": 0.0, "RPBE": 0.0}}, {"defect": "Al in place of Cu, with one Cu vacancy", "searched": {"PET-MAD": {"starts": 20, "forms": 8, "paths": 22}, "r²SCAN": {"forms": 8, "paths": 2, "further_tops_looked_at": 5}}, "forms": [{"form": "A", "Al": {"neighbours_A": {"Cu": [2.51, 2.51, 2.51, 2.51, 2.53, 2.53, 2.57, 2.57, 2.57, 2.57, 2.6]}, "next_atom_beyond_those_A": 3.49, "Voronoi_volume_A3": 12.6, "from_the_nearest_Cu_site_A": 0.07, "Bader_charge_e": 1.7}, "emptiest_Cu_site_before_it_was_emptied": {"neighbours_A": {"Cu": [2.53, 2.53, 2.53, 2.53, 2.53, 2.53, 2.53, 2.53, 2.53, 2.53, 2.53, 2.53]}, "next_atom_beyond_those_A": 3.58, "Voronoi_volume_A3": 11.4}, "nearest_atom_to_that_site_now_A": 2.46, "Al_to_that_A": 2.46, "over_the_lowest_form_eV": {"r²SCAN": 0.0}}, {"form": "B", "Al": {"neighbours_A": {"Cu": [2.54, 2.54, 2.54, 2.54, 2.54, 2.54, 2.54, 2.54, 2.55, 2.55, 2.55, 2.55]}, "next_atom_beyond_those_A": 3.58, "Voronoi_volume_A3": 11.6, "from_the_nearest_Cu_site_A": 0.02, "Bader_charge_e": 1.76}, "emptiest_Cu_site_before_it_was_emptied": {"neighbours_A": {"Cu": [2.53, 2.53, 2.53, 2.53, 2.53, 2.53, 2.53, 2.53, 2.53, 2.53, 2.53, 2.53]}, "next_atom_beyond_those_A": 3.58, "Voronoi_volume_A3": 11.4}, "nearest_atom_to_that_site_now_A": 2.49, "Al_to_that_A": 3.56, "over_the_lowest_form_eV": {"r²SCAN": 0.02}}], "lowest_form_over_the_lowest_state_of_Al_here_eV": {"r²SCAN": 1.13, "PBEsol": 1.2, "RPBE": 0.98}, "main_hops": [{"hop": 1, "between_forms": ["A", "A"], "atoms_that_move_A": [["Al", 2.38]], "Al_at_the_top": {"neighbours_A": {"Cu": [2.35, 2.35, 2.35, 2.35, 2.73, 2.73, 2.73, 2.73]}, "next_atom_beyond_those_A": 3.31, "Voronoi_volume_A3": 14.5, "Bader_charge_e": 1.72}, "top_over_its_two_ends_eV": {"r²SCAN": [0.68, 0.68]}, "top_over_the_lowest_form_eV": {"r²SCAN": 0.68}}, {"hop": 2, "between_forms": ["A", "B"], "atoms_that_move_A": [["Cu", 2.46]], "Cu_at_the_top": {"neighbours_A": {"Cu": [2.33, 2.34, 2.35, 2.35, 2.7, 2.72, 2.74], "Al": [2.7]}, "next_atom_beyond_those_A": 3.3, "Voronoi_volume_A3": 14.4, "Bader_charge_e": 0.02}, "top_over_its_two_ends_eV": {"r²SCAN": [0.76, 0.74]}, "top_over_the_lowest_form_eV": {"r²SCAN": 0.76}}], "lowest_route_in_any_direction": {"hops_in_a_repeat": 7, "repeat_A": 2.53, "highest_hop": 2, "migration_barrier_eV": {"r²SCAN": 0.76, "PBEsol": 0.78, "RPBE": 0.65}}}, {"defect": "Al as an interstitial, or on a site beside an interstitial Cu atom", "not_calculated": "The learned potential put this defect's forms, and any routes that it found, over 1 eV above another's."}], "at_the_boundary": [{"defect": "Al on a site", "searched": {"PET-MAD": {"starts": 22, "forms": 6}, "r²SCAN": {"forms": 2}}, "forms": [{"form": "A", "Al": {"height_A": 0.0, "neighbours_A": {"Cu": [2.62, 2.63, 2.63, 2.63, 2.63, 2.63, 2.63, 2.64, 2.66, 2.66, 2.71, 2.72]}, "next_atom_beyond_those_A": 3.52, "Voronoi_volume_A3": 13.6, "from_the_nearest_Cu_site_A": 0.01, "Bader_charge_e": 1.44}, "over_the_lowest_form_eV": {"r²SCAN": 0.0}}], "lowest_form_over_the_lowest_state_of_Al_here_eV": {"r²SCAN": 0.0, "PBEsol": 0.0, "RPBE": 0.0}}, {"defect": "Al in place of Cu, with one Cu vacancy", "searched": {"PET-MAD": {"starts": 219, "forms": 187, "paths": 143}, "r²SCAN": {"forms": 14, "paths": 10, "further_tops_looked_at": 19}}, "forms": [{"form": "A", "Al": {"height_A": 0.24, "neighbours_A": {"Cu": [2.56, 2.56, 2.62, 2.66, 2.67, 2.68, 2.8, 2.8, 2.91, 2.92, 2.93, 3.09]}, "next_atom_beyond_those_A": 3.33, "Voronoi_volume_A3": 14.9, "from_the_nearest_Cu_site_A": 0.9, "Bader_charge_e": 1.21}, "emptiest_Cu_site_before_it_was_emptied": {"height_A": 1.13, "neighbours_A": {"Cu": [2.27, 2.4, 2.44, 2.44, 2.45, 2.45, 2.47, 2.62, 2.62, 2.7]}, "next_atom_beyond_those_A": 3.44, "Voronoi_volume_A3": 11.8}, "nearest_atom_to_that_site_now_A": 1.37, "Al_to_that_A": 1.37, "over_the_lowest_form_eV": {"r²SCAN": 0.0}}, {"form": "B", "Al": {"height_A": 1.28, "neighbours_A": {"Cu": [2.48, 2.5, 2.55, 2.58, 2.6, 2.65, 2.66, 2.77, 2.86, 2.94, 2.98, 2.99]}, "next_atom_beyond_those_A": 3.14, "Voronoi_volume_A3": 14.0, "from_the_nearest_Cu_site_A": 0.51, "Bader_charge_e": 1.48}, "emptiest_Cu_site_before_it_was_emptied": {"height_A": 1.13, "neighbours_A": {"Cu": [2.27, 2.4, 2.44, 2.44, 2.45, 2.45, 2.47, 2.62, 2.62, 2.7]}, "next_atom_beyond_those_A": 3.44, "Voronoi_volume_A3": 11.8}, "nearest_atom_to_that_site_now_A": 1.73, "Al_to_that_A": 2.06, "over_the_lowest_form_eV": {"r²SCAN": 0.06}}, {"form": "C", "Al": {"height_A": 1.44, "neighbours_A": {"Cu": [2.5, 2.5, 2.52, 2.53, 2.53, 2.53, 2.76, 2.76, 2.78, 2.79, 2.96, 3.08]}, "next_atom_beyond_those_A": 3.5, "Voronoi_volume_A3": 13.7, "from_the_nearest_Cu_site_A": 0.24, "Bader_charge_e": 1.55}, "emptiest_Cu_site_before_it_was_emptied": {"height_A": 1.13, "neighbours_A": {"Cu": [2.27, 2.4, 2.44, 2.44, 2.45, 2.45, 2.47, 2.62, 2.62, 2.7]}, "next_atom_beyond_those_A": 3.44, "Voronoi_volume_A3": 11.8}, "nearest_atom_to_that_site_now_A": 1.63, "Al_to_that_A": 2.37, "over_the_lowest_form_eV": {"r²SCAN": 0.1}}, {"form": "D", "Al": {"height_A": 1.08, "neighbours_A": {"Cu": [2.28, 2.42, 2.46, 2.47, 2.49, 2.49, 2.51, 2.61, 2.63, 2.64]}, "next_atom_beyond_those_A": 3.46, "Voronoi_volume_A3": 12.1, "from_the_nearest_Cu_site_A": 0.06, "Bader_charge_e": 1.71}, "emptiest_Cu_site_before_it_was_emptied": {"height_A": 1.13, "neighbours_A": {"Cu": [2.27, 2.4, 2.44, 2.44, 2.45, 2.45, 2.47, 2.62, 2.62, 2.7]}, "next_atom_beyond_those_A": 3.44, "Voronoi_volume_A3": 11.8}, "nearest_atom_to_that_site_now_A": 1.65, "Al_to_that_A": 4.2, "over_the_lowest_form_eV": {"r²SCAN": 0.24}}, {"form": "E", "Al": {"height_A": 1.12, "neighbours_A": {"Cu": [2.3, 2.43, 2.43, 2.46, 2.48, 2.5, 2.55, 2.56, 2.61, 2.7]}, "next_atom_beyond_those_A": 3.4, "Voronoi_volume_A3": 12.0, "from_the_nearest_Cu_site_A": 0.05, "Bader_charge_e": 1.69}, "emptiest_Cu_site_before_it_was_emptied": {"height_A": 1.13, "neighbours_A": {"Cu": [2.27, 2.4, 2.44, 2.44, 2.45, 2.45, 2.47, 2.62, 2.62, 2.7]}, "next_atom_beyond_those_A": 3.44, "Voronoi_volume_A3": 11.8}, "nearest_atom_to_that_site_now_A": 1.67, "Al_to_that_A": 4.35, "over_the_lowest_form_eV": {"r²SCAN": 0.26}}, {"form": "F", "Al": {"height_A": 1.29, "neighbours_A": {"Cu": [2.37, 2.39, 2.42, 2.43, 2.55, 2.55, 2.6, 2.64, 2.66, 2.79, 2.8, 2.94]}, "next_atom_beyond_those_A": 3.51, "Voronoi_volume_A3": 12.1, "from_the_nearest_Cu_site_A": 1.2, "Bader_charge_e": 1.72}, "emptiest_Cu_site_before_it_was_emptied": {"height_A": 1.13, "neighbours_A": {"Cu": [2.27, 2.4, 2.44, 2.44, 2.45, 2.45, 2.47, 2.62, 2.62, 2.7]}, "next_atom_beyond_those_A": 3.44, "Voronoi_volume_A3": 11.8}, "nearest_atom_to_that_site_now_A": 1.28, "Al_to_that_A": 1.28, "host_atoms_well_off_their_sites": 2, "over_the_lowest_form_eV": {"r²SCAN": 0.4}}, {"form": "G", "Al": {"height_A": 0.86, "neighbours_A": {"Cu": [2.35, 2.48, 2.49, 2.51, 2.54, 2.55, 2.58, 2.63, 2.63, 2.7]}, "next_atom_beyond_those_A": 3.07, "Voronoi_volume_A3": 12.6, "from_the_nearest_Cu_site_A": 0.33, "Bader_charge_e": 1.6}, "emptiest_Cu_site_before_it_was_emptied": {"height_A": 1.67, "neighbours_A": {"Cu": [2.45, 2.45, 2.47, 2.53, 2.53, 2.59, 2.6, 2.6, 2.6, 2.61, 2.61]}, "next_atom_beyond_those_A": 3.34, "Voronoi_volume_A3": 12.5}, "nearest_atom_to_that_site_now_A": 1.33, "Al_to_that_A": 3.53, "host_atoms_well_off_their_sites": 5, "over_the_lowest_form_eV": {"r²SCAN": 0.46}}], "lowest_form_over_the_lowest_state_of_Al_here_eV": {"r²SCAN": 0.38, "PBEsol": 0.31, "RPBE": 0.33}, "main_hops": [{"hop": 1, "between_forms": ["G", "one that isn't listed"], "atoms_that_move_A": [["Cu", 1.12], ["Cu", 0.84]], "Cu_at_the_top": {"height_A": 1.62, "neighbours_A": {"Cu": [2.41, 2.42, 2.47, 2.47, 2.54, 2.56, 2.6, 2.71, 2.73, 2.84, 2.98]}, "next_atom_beyond_those_A": 3.28, "Voronoi_volume_A3": 13.1, "Bader_charge_e": 0.04}, "top": "Its higher end, as no barrier was found between the two.", "top_over_the_lowest_form_eV": {"r²SCAN": 0.46}}, {"hop": 2, "between_forms": ["one that isn't listed", "one that isn't listed"], "atoms_that_move_A": [["Cu", 1.48], ["Cu", 1.2], ["Cu", 0.94]], "Cu_at_the_top": {"height_A": 1.17, "neighbours_A": {"Cu": [2.38, 2.42, 2.43, 2.44, 2.49, 2.7, 2.71, 2.76, 2.95], "Al": [2.55]}, "next_atom_beyond_those_A": 3.32, "Voronoi_volume_A3": 13.4, "Bader_charge_e": -0.12}, "top_over_the_lowest_form_eV": {"r²SCAN": 0.47}}, {"hop": 3, "between_forms": ["E", "F"], "atoms_that_move_A": [["Cu", 1.48], ["Al", 1.24], ["Cu", 0.96], ["Cu", 0.82]], "Al_at_the_top": {"height_A": 1.29, "neighbours_A": {"Cu": [2.36, 2.36, 2.42, 2.43, 2.44, 2.47, 2.53, 2.61, 2.79, 2.85]}, "next_atom_beyond_those_A": 3.01, "Voronoi_volume_A3": 12.0, "Bader_charge_e": 1.71}, "top_over_its_two_ends_eV": {"r²SCAN": [0.23, 0.09]}, "top_over_the_lowest_form_eV": {"r²SCAN": 0.49}}, {"hop": 4, "between_forms": ["D", "G"], "atoms_that_move_A": [["Cu", 1.46], ["Cu", 1.1], ["Cu", 0.97], ["Cu", 0.87]], "Cu_at_the_top": {"height_A": 1.18, "neighbours_A": {"Cu": [2.36, 2.4, 2.42, 2.43, 2.49, 2.5, 2.66, 2.67, 2.76]}, "next_atom_beyond_those_A": 3.02, "Voronoi_volume_A3": 13.1, "Bader_charge_e": 0.01}, "top_over_its_two_ends_eV": {"r²SCAN": [0.28, 0.06]}, "top_over_the_lowest_form_eV": {"r²SCAN": 0.52}}], "lowest_route_along_[001]": {"hops_in_a_repeat": 12, "repeat_A": {"[001]": 1.79, "[1-20]": 4.0}, "highest_hop": 4, "migration_barrier_eV": {"r²SCAN": 0.52, "PBEsol": 0.57, "RPBE": 0.35}}, "lowest_route_along_[1-20]": {"hops_in_a_repeat": 12, "repeat_A": {"[001]": 1.79, "[1-20]": 4.0}, "highest_hop": 4, "migration_barrier_eV": {"r²SCAN": 0.52, "PBEsol": 0.57, "RPBE": 0.35}}}, {"defect": "Al as an interstitial, or on a site beside an interstitial Cu atom", "searched": {"PET-MAD": {"starts": 146, "forms": 19, "paths": 140}, "r²SCAN": {"forms": 6, "paths": 6}}, "forms": [{"form": "A", "Al": {"height_A": 0.0, "neighbours_A": {"Cu": [2.59, 2.63, 2.63, 2.64, 2.64, 2.68, 2.68, 2.72, 2.72, 2.73, 2.73, 2.82, 2.82]}, "next_atom_beyond_those_A": 3.54, "Voronoi_volume_A3": 13.9, "from_the_nearest_Cu_site_A": 0.06, "Bader_charge_e": 1.48}, "Cu_atom_farthest_off_a_site": {"height_A": 0.0, "neighbours_A": {"Cu": [2.27, 2.27, 2.34, 2.34, 2.35, 2.35, 2.37, 2.55, 2.88, 2.89], "Al": [2.59]}, "next_atom_beyond_those_A": 3.56, "Voronoi_volume_A3": 10.5, "from_the_nearest_Cu_site_A": 1.97}, "Al_to_that_A": 2.59, "host_atoms_well_off_their_sites": 1, "over_the_lowest_form_eV": {"r²SCAN": 0.0}}, {"form": "B", "Al": {"height_A": 0.0, "neighbours_A": {"Cu": [2.42, 2.58, 2.58, 2.61, 2.61, 2.61, 2.62, 2.69, 2.69, 2.79, 2.79, 2.8, 2.81]}, "next_atom_beyond_those_A": 3.61, "Voronoi_volume_A3": 13.1, "from_the_nearest_Cu_site_A": 0.2, "Bader_charge_e": 1.53}, "Cu_atom_farthest_off_a_site": {"height_A": 0.0, "neighbours_A": {"Cu": [2.25, 2.25, 2.37, 2.37, 2.37, 2.37, 2.5, 2.52], "Al": [2.42]}, "next_atom_beyond_those_A": 2.98, "Voronoi_volume_A3": 10.6, "from_the_nearest_Cu_site_A": 1.9}, "Al_to_that_A": 2.42, "host_atoms_well_off_their_sites": 1, "over_the_lowest_form_eV": {"r²SCAN": 0.06}}, {"form": "C", "Al": {"height_A": 1.14, "neighbours_A": {"Cu": [2.36, 2.37, 2.39, 2.44, 2.46, 2.49, 2.52, 2.6, 2.7, 2.73, 2.86]}, "next_atom_beyond_those_A": 3.4, "Voronoi_volume_A3": 12.0, "from_the_nearest_Cu_site_A": 0.19, "Bader_charge_e": 1.77}, "Cu_atom_farthest_off_a_site": {"height_A": 0.01, "neighbours_A": {"Cu": [2.26, 2.27, 2.35, 2.35, 2.36, 2.4, 2.54, 2.55, 2.91, 2.93], "Al": [2.37]}, "next_atom_beyond_those_A": 3.48, "Voronoi_volume_A3": 10.5, "from_the_nearest_Cu_site_A": 1.94}, "Al_to_that_A": 2.37, "host_atoms_well_off_their_sites": 1, "over_the_lowest_form_eV": {"r²SCAN": 0.16}}, {"form": "D", "Al": {"height_A": 1.14, "neighbours_A": {"Cu": [2.36, 2.37, 2.4, 2.44, 2.46, 2.48, 2.52, 2.6, 2.69, 2.72, 2.87]}, "next_atom_beyond_those_A": 3.42, "Voronoi_volume_A3": 12.0, "from_the_nearest_Cu_site_A": 0.17, "Bader_charge_e": 1.77}, "Cu_atom_farthest_off_a_site": {"height_A": 0.01, "neighbours_A": {"Cu": [2.26, 2.27, 2.35, 2.35, 2.36, 2.39, 2.53, 2.56, 2.91, 2.93], "Al": [2.37]}, "next_atom_beyond_those_A": 3.49, "Voronoi_volume_A3": 10.5, "from_the_nearest_Cu_site_A": 1.94}, "Al_to_that_A": 2.37, "host_atoms_well_off_their_sites": 1, "over_the_lowest_form_eV": {"r²SCAN": 0.16}}, {"form": "E", "Al": {"height_A": 0.0, "neighbours_A": {"Cu": [2.29, 2.29, 2.36, 2.36, 2.37, 2.37, 2.41, 2.56, 2.56, 2.89, 2.9]}, "next_atom_beyond_those_A": 3.53, "Voronoi_volume_A3": 10.6, "from_the_nearest_Cu_site_A": 1.96, "Bader_charge_e": 1.85}, "over_the_lowest_form_eV": {"r²SCAN": 0.33}}], "lowest_form_over_the_lowest_state_of_Al_here_eV": {"r²SCAN": 0.32, "PBEsol": 0.32, "RPBE": 0.29}, "main_hops": [{"hop": 1, "between_forms": ["E", "D"], "atoms_that_move_A": [["Cu", 2.14], ["Al", 2.08]], "Al_at_the_top": {"height_A": 0.3, "neighbours_A": {"Cu": [2.28, 2.33, 2.39, 2.44, 2.44, 2.48, 2.52, 2.57, 2.6]}, "next_atom_beyond_those_A": 2.9, "Voronoi_volume_A3": 11.7, "Bader_charge_e": 1.78}, "top_over_its_two_ends_eV": {"r²SCAN": [0.37, 0.54]}, "top_over_the_lowest_form_eV": {"r²SCAN": 0.7}}, {"hop": 2, "between_forms": ["E", "C"], "atoms_that_move_A": [["Cu", 2.14], ["Al", 2.09]], "Al_at_the_top": {"height_A": 0.29, "neighbours_A": {"Cu": [2.27, 2.34, 2.39, 2.43, 2.44, 2.48, 2.52, 2.56, 2.6, 2.85]}, "next_atom_beyond_those_A": 3.17, "Voronoi_volume_A3": 11.6, "Bader_charge_e": 1.78}, "top_over_its_two_ends_eV": {"r²SCAN": [0.38, 0.55]}, "top_over_the_lowest_form_eV": {"r²SCAN": 0.71}}, {"hop": 3, "between_forms": ["C", "D"], "atoms_that_move_A": [["Cu", 2.18], ["Cu", 2.18]], "Cu_at_the_top": {"height_A": 0.43, "neighbours_A": {"Cu": [2.26, 2.38, 2.44, 2.48, 2.5, 2.51, 2.54, 2.77], "Al": [2.32]}, "next_atom_beyond_those_A": 2.95, "Voronoi_volume_A3": 11.8, "Bader_charge_e": -0.33}, "top_over_its_two_ends_eV": {"r²SCAN": [0.59, 0.59]}, "top_over_the_lowest_form_eV": {"r²SCAN": 0.75}}, {"hop": 4, "between_forms": ["E", "one that isn't listed"], "atoms_that_move_A": [["Cu", 2.42], ["Al", 2.17]], "Al_at_the_top": {"height_A": 0.0, "neighbours_A": {"Cu": [2.31, 2.31, 2.34, 2.4, 2.4, 2.52, 2.52, 2.61, 2.62]}, "next_atom_beyond_those_A": 3.15, "Voronoi_volume_A3": 11.9, "Bader_charge_e": 1.85}, "top_over_the_lowest_form_eV": {"r²SCAN": 0.89}}, {"hop": 5, "between_forms": ["one that isn't listed", "B"], "atoms_that_move_A": [["Cu", 2.47], ["Cu", 2.27], ["Cu", 1.99]], "Cu_at_the_top": {"height_A": 1.68, "neighbours_A": {"Cu": [2.3, 2.34, 2.37, 2.5, 2.58, 2.63, 2.79, 2.84, 2.89], "Al": [2.61]}, "next_atom_beyond_those_A": 3.11, "Voronoi_volume_A3": 13.0, "Bader_charge_e": -0.06}, "top_over_the_lowest_form_eV": {"r²SCAN": 0.95}}, {"hop": 6, "between_forms": ["E", "B"], "atoms_that_move_A": [["Al", 2.46], ["Cu", 2.31]], "Al_at_the_top": {"height_A": 0.0, "neighbours_A": {"Cu": [2.26, 2.26, 2.4, 2.42, 2.42, 2.58, 2.65, 2.65]}, "next_atom_beyond_those_A": 3.0, "Voronoi_volume_A3": 12.6, "Bader_charge_e": 1.81}, "top_over_its_two_ends_eV": {"r²SCAN": [0.62, 0.9]}, "top_over_the_lowest_form_eV": {"r²SCAN": 0.96}}], "lowest_route_along_[001]": {"hops_in_a_repeat": 3, "repeat_A": {"[001]": 3.58, "[1-20]": 0.0}, "highest_hop": 3, "migration_barrier_eV": {"r²SCAN": 0.75, "PBEsol": 0.76, "RPBE": 0.56}}, "lowest_route_along_[1-20]": {"hops_in_a_repeat": 3, "repeat_A": {"[001]": 1.79, "[1-20]": 4.0}, "highest_hop": 6, "migration_barrier_eV": {"r²SCAN": 0.96, "PBEsol": 0.99, "RPBE": 0.78}}}], "result": {"in the perfect crystal": {"carried_in_r²SCAN_by": "Al in place of Cu, with one Cu vacancy", "activation_energy_eV": {"r²SCAN": 1.88, "PBEsol": 1.98, "RPBE": 1.63}}, "along [001]": {"carried_in_r²SCAN_by": "Al in place of Cu, with one Cu vacancy", "activation_energy_eV": {"r²SCAN": 0.9, "PBEsol": 0.88, "RPBE": 0.68}}, "along [1-20]": {"carried_in_r²SCAN_by": "Al in place of Cu, with one Cu vacancy", "activation_energy_eV": {"r²SCAN": 0.9, "PBEsol": 0.88, "RPBE": 0.68}}, "segregation_energy_eV_negative_if_bound": {"r²SCAN": -0.16, "PBEsol": -0.2, "RPBE": -0.09}, "easiest_top_over_the_lowest_state_in_the_perfect_crystal_eV": {"r²SCAN": 0.74, "PBEsol": 0.68, "RPBE": 0.59}, "easiest_direction_less_the_perfect_crystal_eV": {"r²SCAN": -0.99, "PBEsol": -1.1, "RPBE": -0.96}, "agreement": "The methods agree on the sign. In r²SCAN, PBEsol and RPBE the activation energy is lower along the boundary. They span 0.14 eV, or 13% of the largest.", "with_the_segregation_energy_counted": {"about": "That difference plus the segregation energy is the change in the activation energy of the flux of Al, while it's dilute and in equilibrium with the perfect crystal. A strongly bound one soon fills its sites, and then gains less.", "easiest_direction_less_the_perfect_crystal_eV": {"r²SCAN": -1.15, "PBEsol": -1.3, "RPBE": -1.05}, "agreement": "The methods agree on the sign. In r²SCAN, PBEsol and RPBE that flux has a lower activation energy along the boundary. They span 0.25 eV, or 19% of the largest."}, "log10_rates": {"about": "The common logarithm of (kT/h) exp(−E/kT), per second, with that activation energy as E. The prefactor is assumed, and entropies and correlation are left out, so it may be off by a few powers of ten.", "at_100_C": {"easiest direction": {"r²SCAN": 0.7, "PBEsol": 1.0, "RPBE": 3.7, "spread": 3.0}, "perfect crystal": {"r²SCAN": -12.5, "PBEsol": -13.9, "RPBE": -9.1, "spread": 4.8}}, "at_400_C": {"easiest direction": {"r²SCAN": 6.4, "PBEsol": 6.6, "RPBE": 8.1, "spread": 1.7}, "perfect crystal": {"r²SCAN": -0.9, "PBEsol": -1.7, "RPBE": 0.9, "spread": 2.6}}}}, "structures": {"of": "Al in place of Cu, with one Cu vacancy, at the boundary, relaxed in r²SCAN", "cell_A": [[10.727, 0.0, 0.0], [3.5757, 7.9954, 0.0], [0.0, 0.0, 24.6857]], "boundary_at_z_A": 12.34, "symbols": "Cu Cu Cu Cu Cu Cu Cu Cu Cu Cu Cu Cu Cu Cu Cu Cu Cu Cu Cu Cu Cu Cu Cu Cu Cu Cu Cu Cu Cu Cu Cu Cu Cu Cu Cu Cu Cu Cu Cu Cu Cu Cu Cu Cu Cu Cu Cu Cu Cu Cu Cu Cu Cu Cu Cu Cu Cu Cu Cu Cu Cu Cu Cu Cu Cu Cu Cu Cu Cu Cu Cu Cu Cu Cu Cu Cu Cu Cu Cu Cu Cu Cu Cu Cu Cu Cu Cu Cu Cu Cu Cu Cu Cu Cu Cu Cu Cu Cu Cu Cu Cu Cu Cu Cu Cu Cu Cu Cu Cu Cu Cu Cu Cu Cu Cu Cu Cu Cu Cu Cu Cu Cu Cu Cu Cu Cu Cu Cu Cu Cu Cu Cu Cu Cu Cu Cu Cu Cu Cu Cu Cu Cu Cu Cu Cu Cu Cu Cu Cu Cu Cu Cu Cu Cu Cu Cu Cu Cu Cu Cu Cu Cu Cu Cu Cu Cu Cu Cu Cu Cu Cu Cu Cu Cu Cu Cu Cu Cu Al", "lowest_form_A": [[-0.89, 3.9, 0.0], [0.89, 2.36, 1.13], [2.68, 0.77, 1.67], [2.68, 0.77, 23.01], [0.89, 2.36, 23.55], [2.68, 3.9, 0.0], [4.47, 2.36, 1.13], [6.26, 0.77, 1.67], [6.26, 0.77, 23.01], [4.47, 2.36, 23.55], [0.89, 7.9, 0.0], [2.68, 6.36, 1.13], [4.47, 4.77, 1.67], [4.47, 4.77, 23.01], [2.68, 6.36, 23.55], [6.26, 3.9, 0.0], [8.04, 2.36, 1.13], [9.83, 0.77, 1.67], [9.83, 0.77, 23.01], [8.04, 2.36, 23.55], [4.47, 7.9, 0.0], [6.26, 6.36, 1.13], [8.04, 4.77, 1.67], [8.04, 4.77, 23.01], [6.26, 6.36, 23.55], [8.04, 7.9, 0.0], [9.83, 6.36, 1.13], [11.62, 4.77, 1.67], [11.62, 4.77, 23.01], [9.83, 6.36, 23.55], [-0.89, 3.21, 2.58], [0.89, 1.58, 3.41], [0.89, 4.0, 4.18], [-0.88, 2.41, 5.0], [0.89, 0.81, 5.8], [0.9, 3.21, 6.62], [2.65, 1.62, 7.44], [0.9, 0.02, 8.23], [0.89, 2.42, 9.11], [2.61, 0.83, 9.9], [-0.84, 3.2, 10.8], [2.85, 0.01, 12.36], [2.57, 3.13, 13.82], [-0.77, 3.11, 13.82], [2.63, 0.79, 14.82], [0.89, 2.38, 15.6], [0.9, -0.01, 16.45], [2.65, 1.59, 17.26], [0.9, 3.19, 18.07], [0.89, 0.78, 18.89], [-0.88, 2.39, 19.69], [0.89, 3.99, 20.5], [0.89, 1.57, 21.28], [-0.89, 3.21, 22.11], [2.68, 3.21, 2.57], [4.47, 1.58, 3.42], [4.47, 4.0, 4.17], [2.67, 2.4, 5.0], [4.46, 0.81, 5.81], [4.45, 3.21, 6.59], [6.26, 1.62, 7.4], [4.44, 0.04, 8.2], [4.44, 2.45, 8.97], [6.25, 0.82, 9.78], [2.62, 3.22, 10.8], [4.49, 1.66, 11.22], [6.24, 0.07, 12.35], [4.49, 1.62, 13.48], [6.25, 0.78, 14.92], [4.43, 2.41, 15.72], [4.44, 0.0, 16.49], [6.25, 1.6, 17.29], [4.45, 3.19, 18.1], [4.46, 0.79, 18.88], [2.67, 2.39, 19.69], [4.46, 3.98, 20.51], [4.47, 1.57, 21.27], [2.68, 3.2, 22.11], [0.89, 7.21, 2.57], [2.68, 5.58, 3.42], [2.68, 8.0, 4.17], [0.89, 6.41, 4.98], [2.68, 4.8, 5.81], [2.69, 7.22, 6.58], [4.46, 5.6, 7.4], [2.66, 4.02, 8.24], [2.7, 6.46, 8.96], [4.46, 4.8, 9.81], [0.87, 7.24, 10.65], [2.69, 5.68, 11.21], [4.49, 4.1, 12.34], [2.7, 5.63, 13.48], [0.86, 7.19, 14.04], [4.45, 4.76, 14.88], [2.7, 6.43, 15.72], [2.66, 3.98, 16.44], [4.46, 5.58, 17.29], [2.69, 7.19, 18.11], [2.67, 4.78, 18.88], [0.89, 6.39, 19.7], [2.68, 7.99, 20.52], [2.68, 5.56, 21.27], [0.89, 7.2, 22.12], [6.26, 3.21, 2.57], [8.05, 1.58, 3.42], [8.05, 4.0, 4.18], [6.26, 2.41, 4.99], [8.06, 0.82, 5.81], [8.06, 3.21, 6.59], [9.87, 1.61, 7.44], [8.07, 0.04, 8.22], [8.08, 2.44, 8.97], [9.91, 0.82, 9.91], [6.26, 3.24, 10.66], [8.02, 1.65, 11.22], [9.69, 0.03, 12.36], [8.02, 1.62, 13.48], [6.25, 3.21, 14.02], [9.88, 0.78, 14.81], [8.08, 2.41, 15.72], [8.06, 0.0, 16.48], [9.86, 1.58, 17.26], [8.06, 3.19, 18.1], [8.06, 0.8, 18.88], [6.26, 2.39, 19.7], [8.05, 3.99, 20.51], [8.05, 1.57, 21.27], [6.26, 3.2, 22.11], [4.47, 7.21, 2.57], [6.26, 5.57, 3.41], [6.26, 8.0, 4.17], [4.47, 6.4, 4.98], [6.26, 4.8, 5.8], [6.25, 7.21, 6.58], [8.04, 5.62, 7.4], [6.25, 4.01, 8.21], [6.24, 6.45, 8.97], [8.06, 4.78, 9.79], [4.49, 7.29, 10.84], [6.28, 5.64, 11.22], [8.03, 4.08, 12.35], [6.26, 5.62, 13.48], [4.48, 7.29, 13.84], [8.06, 4.74, 14.89], [6.23, 6.42, 15.72], [6.25, 3.98, 16.48], [8.04, 5.58, 17.28], [6.25, 7.18, 18.11], [6.26, 4.78, 18.88], [4.47, 6.38, 19.7], [6.26, 7.98, 20.52], [6.26, 5.56, 21.27], [4.47, 7.2, 22.12], [8.05, 7.21, 2.57], [9.83, 5.58, 3.42], [9.83, 8.0, 4.17], [8.04, 6.41, 4.99], [9.84, 4.81, 5.81], [9.83, 7.23, 6.58], [11.63, 5.63, 7.39], [9.85, 4.01, 8.23], [9.83, 6.45, 8.93], [11.62, 4.83, 9.79], [8.05, 7.24, 10.61], [9.8, 5.67, 11.21], [11.62, 4.28, 12.32], [9.81, 5.6, 13.48], [8.06, 7.19, 14.07], [11.62, 4.77, 14.88], [9.83, 6.41, 15.75], [9.86, 3.97, 16.44], [11.63, 5.6, 17.29], [9.83, 7.2, 18.11], [9.84, 4.79, 18.87], [8.04, 6.39, 19.7], [9.83, 7.99, 20.52], [9.84, 5.57, 21.27], [8.05, 7.2, 22.12], [0.91, 1.66, 12.11]], "top_of_the_easiest_route_A": [[-0.89, 3.9, 0.0], [0.89, 2.36, 1.13], [2.68, 0.77, 1.67], [2.68, 0.77, 23.01], [0.89, 2.36, 23.55], [2.68, 3.9, 0.0], [4.47, 2.36, 1.13], [6.26, 0.77, 1.67], [6.26, 0.77, 23.01], [4.47, 2.36, 23.55], [0.89, 7.9, 0.0], [2.68, 6.36, 1.13], [4.47, 4.77, 1.67], [4.47, 4.77, 23.01], [2.68, 6.36, 23.55], [6.26, 3.9, 0.0], [8.04, 2.36, 1.13], [9.83, 0.77, 1.67], [9.83, 0.77, 23.01], [8.04, 2.36, 23.55], [4.47, 7.9, 0.0], [6.26, 6.36, 1.13], [8.04, 4.77, 1.67], [8.04, 4.77, 23.01], [6.26, 6.36, 23.55], [8.04, 7.9, 0.0], [9.83, 6.36, 1.13], [11.62, 4.77, 1.67], [11.62, 4.77, 23.01], [9.83, 6.36, 23.55], [-0.9, 3.23, 2.57], [0.89, 1.61, 3.42], [0.89, 4.04, 4.18], [-0.9, 2.45, 5.0], [0.89, 0.87, 5.81], [0.88, 3.28, 6.6], [2.68, 1.7, 7.42], [0.88, 0.12, 8.22], [0.88, 2.54, 9.01], [2.72, 0.9, 9.85], [-0.9, 3.4, 10.83], [2.62, 0.1, 12.4], [0.58, 1.86, 13.63], [-1.85, 2.42, 13.52], [2.57, 0.73, 14.92], [0.9, 2.3, 15.88], [0.84, -0.1, 16.51], [2.74, 1.47, 17.3], [0.88, 3.11, 18.15], [0.9, 0.72, 18.89], [-0.91, 2.32, 19.71], [0.89, 3.94, 20.53], [0.9, 1.53, 21.27], [-0.9, 3.18, 22.12], [2.68, 3.23, 2.57], [4.47, 1.61, 3.42], [4.47, 4.04, 4.18], [2.68, 2.46, 5.0], [4.48, 0.88, 5.82], [4.47, 3.3, 6.6], [6.26, 1.71, 7.42], [4.49, 0.11, 8.23], [4.47, 2.54, 9.0], [6.25, 0.96, 9.84], [2.71, 3.38, 10.62], [4.44, 1.84, 11.39], [6.32, 0.35, 12.27], [4.49, 1.16, 13.62], [2.82, 3.02, 13.85], [6.52, 0.59, 14.76], [4.54, 2.3, 15.69], [4.54, -0.12, 16.3], [6.25, 1.47, 17.28], [4.5, 3.1, 18.13], [4.5, 0.7, 18.87], [2.69, 2.33, 19.7], [4.48, 3.95, 20.52], [4.47, 1.54, 21.27], [2.68, 3.19, 22.11], [0.89, 7.23, 2.57], [2.68, 5.61, 3.42], [2.68, 8.04, 4.17], [0.88, 6.46, 4.99], [2.67, 4.87, 5.8], [2.66, 7.29, 6.59], [4.46, 5.71, 7.39], [2.66, 4.12, 8.2], [2.65, 6.55, 8.96], [4.46, 4.95, 9.77], [0.88, 7.39, 10.7], [2.66, 5.82, 11.26], [4.48, 4.24, 12.28], [2.77, 5.56, 13.53], [0.64, 6.74, 13.49], [4.52, 4.65, 14.9], [2.69, 6.28, 15.79], [2.76, 3.84, 16.52], [4.48, 5.5, 17.33], [2.66, 7.1, 18.14], [2.68, 4.71, 18.9], [0.87, 6.31, 19.7], [2.68, 7.94, 20.52], [2.68, 5.54, 21.27], [0.89, 7.18, 22.11], [6.26, 3.23, 2.57], [8.04, 1.61, 3.42], [8.05, 4.04, 4.18], [6.26, 2.47, 5.0], [8.04, 0.87, 5.81], [8.05, 3.28, 6.6], [9.82, 1.7, 7.42], [8.02, 0.12, 8.23], [8.05, 2.56, 9.04], [9.8, 0.96, 9.86], [6.23, 3.38, 10.67], [8.0, 1.84, 11.4], [9.78, 0.18, 12.39], [6.27, 2.96, 13.68], [9.62, 0.56, 14.89], [7.98, 2.28, 15.74], [8.01, -0.17, 16.54], [9.78, 1.49, 17.3], [8.04, 3.12, 18.11], [8.02, 0.71, 18.91], [6.26, 2.33, 19.71], [8.04, 3.94, 20.52], [8.04, 1.53, 21.29], [6.26, 3.19, 22.12], [4.47, 7.23, 2.57], [6.26, 5.61, 3.42], [6.26, 8.04, 4.17], [4.47, 6.46, 4.99], [6.26, 4.87, 5.81], [6.26, 7.29, 6.58], [8.06, 5.7, 7.41], [6.27, 4.12, 8.22], [6.27, 6.55, 8.94], [8.08, 4.96, 9.84], [4.44, 7.37, 10.65], [6.22, 5.83, 11.21], [7.89, 4.34, 12.26], [6.17, 5.66, 13.49], [4.4, 7.27, 14.02], [7.87, 4.6, 14.88], [6.23, 6.36, 15.75], [6.24, 3.9, 16.52], [8.06, 5.51, 17.24], [6.29, 7.12, 18.1], [6.27, 4.73, 18.9], [4.48, 6.34, 19.71], [6.27, 7.94, 20.51], [6.26, 5.54, 21.28], [4.47, 7.18, 22.12], [8.05, 7.23, 2.57], [9.83, 5.61, 3.42], [9.83, 8.04, 4.18], [8.05, 6.46, 4.99], [9.83, 4.86, 5.81], [9.83, 7.28, 6.61], [11.6, 5.7, 7.42], [9.83, 4.11, 8.24], [9.83, 6.54, 9.06], [11.58, 4.94, 9.85], [8.07, 7.38, 10.76], [9.88, 5.84, 11.52], [11.82, 4.14, 12.32], [9.88, 4.62, 13.62], [8.42, 6.73, 13.51], [11.8, 4.56, 14.93], [9.88, 6.22, 15.56], [9.8, 3.87, 16.39], [11.6, 5.44, 17.28], [9.81, 7.07, 18.07], [9.81, 4.7, 18.87], [8.05, 6.32, 19.7], [9.83, 7.93, 20.51], [9.83, 5.53, 21.28], [8.05, 7.18, 22.12], [0.95, 1.76, 11.35]]}, "run_times": ["search for forms and paths on the learned potential PET-MAD, 18 runs (107 to 181 atoms): 2 to 5,005 s each on 8 vCPUs (AMD EPYC, Intel Xeon).", "search for forms and paths on the learned potential PET-MAD, 2 runs (179 to 181 atoms): 1,583 to 1,737 s each on 16 vCPUs (AMD EPYC).", "r²SCAN relaxations of forms, paths and saddles in the DFT code, 40 runs (107 to 181 atoms): 97 to 1,251 s each on 8 vCPUs (AMD EPYC).", "r²SCAN single point, with a search for lower electronic states, in the DFT code, 15 runs (107 to 180 atoms): 30 to 74 s each on one H200.", "PBEsol stresses of the perfect crystal, for its lattice, in the DFT code (1 atoms): 4 s on 16 vCPUs (AMD EPYC).", "PBEsol single point, with a search for lower electronic states, in the DFT code, 10 runs (179 to 181 atoms): 26 to 34 s each on one H200.", "RPBE stresses of the perfect crystal, for its lattice, in the DFT code (1 atoms): 5 s on 16 vCPUs (AMD EPYC).", "RPBE single point, with a search for lower electronic states, in the DFT code, 10 runs (179 to 181 atoms): 27 to 37 s each on one H200.", "r²SCAN relaxations of forms, paths and saddles in the DFT code, 10 runs (179 atoms): 125 to 772 s each on 16 vCPUs (AMD EPYC, Intel Xeon).", "r²SCAN single point, with a search for lower electronic states, in the DFT code, 13 runs (108 to 181 atoms): 371 to 996 s each on 16 vCPUs (AMD EPYC).", "PBEsol single point, with a search for lower electronic states, in the DFT code (180 atoms): 609 s on 16 vCPUs (AMD EPYC).", "RPBE single point, with a search for lower electronic states, in the DFT code (180 atoms): 500 s on 16 vCPUs (AMD EPYC).", "PBEsol single point, with a search for lower electronic states, in the DFT code, 5 runs (107 to 108 atoms): 311 to 351 s each on 8 vCPUs (AMD EPYC).", "RPBE single point, with a search for lower electronic states, in the DFT code, 5 runs (107 to 108 atoms): 339 to 349 s each on 8 vCPUs (AMD EPYC).", "r²SCAN single point, with a search for lower electronic states, in the DFT code (107 atoms): 43 s on one H100."]}